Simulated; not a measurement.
{"formula": "Ag3BiS3", "space_group": "R3c", "property": "surface energy and band edges", "of": {"face": "(1 0 -1 1)", "terminations": ["AgS, with S at 0.12 Å beneath it as cut", "S, with Bi at 0.44 Å beneath it as cut"]}, "method": {"name": "r²SCAN on a slab", "program": "dft"}, "notes": ["The slab's two sides differ, so its energy and stress are their means, and any pair of numbers is in the order of the terminations.", "The slab is bare and stoichiometric. A learned potential (PET-OMat) chose its cut.", "The values leave out spin–orbit coupling.", "The remaining notes are on the crystal's structure and ground state.", "r²SCAN puts Cu's and Ag's filled d levels too high, so such a compound's gap is typically 0.6 to 1.1 eV too narrow, and can close.", "With spin–orbit coupling a gap in r²SCAN is usually too narrow, so it needn't be nearer the real one than the gap without."], "caution": "Some of these results are doubtful; see the notes after them.", "values": {"mean_surface_energy_J_per_m2": null, "ionisation_energy_eV": null, "electron_affinity_eV": null}, "structure": {"cell": {"a": 11.275, "c": 8.705}, "sites": [["Ag", "18b", 0.0344, 0.3006, 0], ["Bi", "6a", 0, 0, 0.3194], ["S", "18b", 0.2132, 0.4414, 0.3288]], "relaxed_in": "r²SCAN", "starting_structure": "a guess, made by putting other elements into another crystal's structure, and relaxing or resizing it with learned potentials", "slab": {"atoms": 42, "thickness_A": 19.5, "surface_cell": {"a": 7.13, "b": 7.13, "gamma": 104.6}}}, "ground_state": {"method": "r²SCAN", "program": "dft", "energy_above_hull_meV_per_atom": 16, "magnetic_order": "none"}, "notes_on_the_results": {"notes": ["As cut, the slab has an electric field inside, from a polar cut or from charge that passes between its sides, and it wasn't relaxed. Another termination of this face needn't have one. Such a field tilts a slab's levels, and makes its energy depend on its thickness. So its figures are unreliable, and none is given as a value.", "The cut breaks 8.1 Ag–S (2.46 to 2.74 Å) bonds per nm², besides 4.1 Ag–Ag (3.12 Å) contacts, for the two new faces together.", "The remaining notes are on the crystal's structure and ground state.", "Another structure of this formula, one built by analogy with a form of Ag₃SbS₃, in space group P2_1/c, lies 11 meV per atom below the crystal."], "on_the_method": {"known_error": "None applies, since it gives no value."}}, "run_times": {"this_property": ["The learned potential PET-OMat, first guess at the structure, which DFT may not use (14 atoms): 13 s on 4 vCPUs (AMD EPYC).", "The learned potential PET-OMat, screening and relaxations of candidate slabs, 5 runs (at most 128 atoms): from 84 s (1 face) to 7.4 min (12 faces) on 16 vCPUs (AMD EPYC), summing to 17 min.", "r²SCAN single point, 24 runs: from 27 s (42 atoms, 9 k-points, cell with vacuum) to 16 min (140 atoms, 28 k-points, cell with vacuum) on 16 vCPUs (Intel Xeon), summing to 84 min.", "r²SCAN single point, 9 runs: from 14 s (14 atoms, 54 k-points) to 60 s (14 atoms, 120 k-points) on 4 vCPUs (Intel Xeon), summing to 4.6 min.", "r²SCAN relaxation in a fixed cell, 5 runs (cell with vacuum): from 30 s (28 atoms, 6 k-points, 8 steps) to 4.8 min (56 atoms, 6 k-points, 12 steps) on 16 vCPUs (Intel Xeon), summing to 9.6 min.", "r²SCAN single point with band energies (42 atoms, 9 k-points, bands at 20 k-points, cell with vacuum): 63 s on 16 vCPUs (Intel Xeon).", "r²SCAN single point with band energies, 2 runs (14 atoms, bands at 1 k-point): 11 s (3×3×3 k-mesh) and 17 s (54 k-points) on 4 vCPUs (Intel Xeon).", "HSE06 single point with band energies (14 atoms, 54 k-points, bands at 3 k-points): 90 s on 16 vCPUs (Intel Xeon).", "HSE06 single point (28 atoms, 4 k-points, cell with vacuum): 65 s on 16 vCPUs (Intel Xeon).", "Together these used 31 vCPU-hours.", "These runs were for 8 cuts of its faces together."]}}